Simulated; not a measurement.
{"material": "Fm-3m Co₂MnSi(110) on P-4m2 Ga₂AsP(100) [zincblende (110)]", "family": "metals on semiconductors and insulators", "design": {"substrate": "Ga2AsP", "film": "Co2MnSi", "fit": 1}, "method": "One abrupt interface between two stoichiometric slabs in vacuum, at 0 K, with the film strained to the substrate. Indices are on the axes of each space group's standard setting. Each crystal was relaxed beforehand in r²SCAN+rVV10 in VASP. The learned potential PET-MAD ranked its faces and endings, and with D3 chose the arrangement, and but for magnetic metals and some other magnets set the film's thinning and inner displacements and each slab's far face, which DFT holds as they are. r²SCAN+rVV10 in our DFT code (PAW, 480 eV, dipole correction) relaxed up to 6 Å on each side of the interface, and the same atoms of each slab alone, for up to three pairs of endings. The values are those of the pair with the highest work of separation less the cost of its two cuts, which is the potential's less what the bare slabs gain in DFT. Band edges are those of the unstrained bulk crystals in HSE06, plus any spin–orbit shift from r²SCAN in VASP, lined up by the atoms' potentials in each slab's middle, and followed to the interface along any field there.", "check_against_measurements": {"summary": "The barriers were compared with published measurements on 249 pairs, whatever face was measured and with a pair's two barriers related by its measured gap, and were 0.45 eV off for electrons and 0.53 for holes (root mean square), with the largest misses on wide gaps. Their differences between two substrates under one metal beat predicting none, though for electrons only narrowly without the gaps of over 5 eV, but those between two metals on one substrate didn't: they were 0.44 eV off against 0.38, though 70% of those measured at 0.2 eV or more had the right sign. The works were compared with those of 62 pairs, mostly from liquid drops on ceramics or glass and then raised by 28% (the median by which the solid metals' calculated surface energies exceed their liquids' measured surface tensions), and were 0.76 J/m² too high on average, most of all on nitrides, SiC and diamond, and their differences were worse than predicting none (1.04 against 0.54 J/m²). The dipole is unchecked. Where two metals' barriers were calculated to differ by 0.65 eV or more, the measured difference was typically a third of that, so a ranking of metals is the calculation's, and may not hold in real contacts. The 25 electron barriers that were calculated at 0.6 eV or less, with 1.5 eV or more for holes, were 0.5 eV too low on average. About a fifth of the library was added after this comparison: most of its magnets, ordered alloys and semimetals, every crystal of over 24 atoms, and those with Pr, Nd or a noble gas. Eleven electron barriers with those metals, seven of them Cr's, were then 0.77 eV off, or 0.43 without Cr on BN, which was 2.2 eV too low. Three more were stopped unfinished.", "properties": {"electron barrier": {"bar": "missed, with an error in a change of substrate of 0.63 eV, against a bar of 0.40 and 1.31 for predicting no change", "least_change_taken_as_resolved": "0.65 eV"}, "hole barrier": {"bar": "missed, with an error in a change of substrate of 0.80 eV, against a bar of 0.40 and 1.71 for predicting no change", "least_change_taken_as_resolved": "0.8 eV"}}, "failed": {"a barrier's change between two metals on one substrate": "an error of 0.44 eV, against a bar of 0.40 and 0.38 for predicting no change", "work of separation": "an error in a change of 1.04 J/m², against a bar of 0.45 and 0.54 for predicting no change"}}, "known_limit": "Against measurements of liquid metals on crystals with a gap, this method's works of separation did worse than predicting no change. They are those of ideal, clean faces, and can be many times the measured ones, above all on diamond, SiC and nitrides.", "warnings": ["Under this face, Ga₂AsP's ordered cell has planes with unlike shares of As and P, where a random alloy's are alike. So its bare levels and the values belong to this ordering and ending, and needn't be the alloy's.", "Ga₂AsP is a small ordered cell, which stands for a crystal whose mixed atoms are usually disordered. Its gap and band edges may differ from a random one's by a few tenths of an eV.", "Nothing tests how far the two crystals would react in time, or whether this interface could be grown. Other faces, endings or oxygen contents can give very different values."], "substrate": {"formula": "Ga2AsP", "space_group": "P-4m2", "lattice_lengths_A": [3.912, 3.912, 5.561], "face": "(100)", "cells_in_the_ending": 1, "outer_planes_before_relaxing": "GaP, GaAs at 2.0 Å", "on_the_relaxed_bare_face": "each element's outermost atom lies at a depth of 0.0 Å for P, 0.5 Å for Ga and 2.1 Å for As", "hse06_gap_eV": 1.76, "r2scan_rvv10_gap_without_spin_orbit_coupling_eV": 1.45, "spin_orbit_coupling_included": true, "bare_ionisation_energy_eV": 5.4, "bare_electron_affinity_eV": 3.64}, "film": {"formula": "Co2MnSi", "space_group": "Fm-3m", "lattice_lengths_A": [5.573, 5.573, 5.573], "face": "(110)", "cells_in_the_ending": 1, "outer_planes_before_relaxing": "Co₂MnSi, Co₂MnSi at 2.0 Å", "on_the_relaxed_bare_face": "each element's outermost atom lies at a depth of 0.0 Å for Mn, 0.1 Å for Co and 0.2 Å for Si", "note": "The lattice lengths are the unstrained crystal's, and the bare levels the strained film's.", "bare_work_function_eV": 4.79}, "fit": "1 cell of Co₂MnSi(110) on 1 of Ga₂AsP(100), with [1-10] along [010], in 21.8 Å² and 48 atoms; the film is strained by −0.2% and −0.7% in the plane and +0.5% along its normal", "values": {"electron_barrier_eV": 0.66, "hole_barrier_eV": 1.1, "work_of_separation_J_per_m2": 2.56, "shortest_distance_across_A": 2.19, "interface_dipole_eV": 0.49}, "standard_errors": {}, "definitions": {"electron_barrier_eV": "The substrate's conduction edge less the Fermi level.", "hole_barrier_eV": "The Fermi level less the substrate's valence edge.", "work_of_separation_J_per_m2": "The energy to part the interface into two relaxed slabs, with the film still strained.", "shortest_distance_across_A": "The shortest distance between an atom of the substrate and one of the film.", "interface_dipole_eV": "How far joining raises the film's levels against the substrate's, from where a common vacuum level puts them."}, "search": ["the learned potential PET-MAD, with D3's dispersion, relaxed 32 placings of 2 pairs of endings, and has a work of separation of 2.40 J/m² for this one", "Ga₂AsP ends, before relaxing and in one cell of its face, in GaP, GaAs at 2.0 Å", "Co₂MnSi ends, before relaxing and in one cell of its face, in Co₂MnSi, Co₂MnSi at 2.0 Å", "Ga₂AsP's indices are on its ordered cell's axes, and its (100) is the (110) face of its parent zincblende", "the potential has no spin, and was given Ni in place of Co", "in the search, ferromagnetic Co₂MnSi kept its bulk's structure throughout"], "other_endings": ["in the same DFT with Ga₂AsP ending in GaAs, GaP at 2.0 Å, which ranks 0.30 J/m² behind: electron barrier 0.56 eV, hole barrier 1.20 eV, dipole +0.60 eV and work of separation 2.25 J/m², with a bare ionisation energy of 5.38 eV for Ga₂AsP and Co–As nearest across (its joined cell's furthest atom, of As, moved 0.26 Å)"], "bonding": "shortest distance across 2.19 Å (Co–P, the film's atom first); contacts within 1.17 times their covalent radii and 0.7 Å of both atoms' shortest: Co–P 9.2 per nm² at 2.19–2.27 Å, Si–Ga 4.6 per nm² at 2.48 Å, Mn–Ga 4.6 per nm² at 2.50 Å, Mn–P 9.2 per nm² at 2.57 Å, Co–Ga 9.2 per nm² at 2.68–2.70 Å", "structure": {"cell_A": [[3.912, 0.0, 0.0], [0.0, 5.561, 0.0], [0.0, 0.0, 48.0]], "symbols": "Ga As Ga P Ga As Ga P Ga As Ga P Ga As Ga P Ga As Ga P Ga As Ga P Co Co Mn Si Co Co Mn Si Co Co Mn Si Co Co Mn Si Co Co Mn Si Co Co Mn Si", "substrate_atoms": 24, "positions_from_the_learned_potential_A": [[1.96, 4.55, 7.95], [0.0, 0.17, 7.21], [0.01, 1.43, 9.33], [1.96, 2.78, 9.48], [1.96, 4.15, 11.43], [0.0, 0.04, 11.37], [0.0, 1.44, 13.36], [1.96, 2.78, 13.36], [1.96, 4.12, 15.31], [0.0, 0.0, 15.31], [0.0, 1.44, 17.27], [1.96, 2.78, 17.27], [1.96, 4.12, 19.23], [0.0, 0.0, 19.23], [0.0, 1.44, 21.18], [1.96, 2.78, 21.18], [1.96, 4.12, 23.14], [0.0, 0.0, 23.14], [3.91, 1.45, 25.06], [1.95, 2.78, 25.11], [1.95, 4.1, 27.08], [3.91, 5.53, 27.0], [0.08, 1.4, 28.88], [1.96, 2.88, 29.13], [3.46, 4.09, 40.79], [3.46, 1.31, 40.79], [1.5, 5.48, 40.79], [1.5, 2.7, 40.79], [1.5, 1.31, 38.81], [1.5, 4.09, 38.81], [3.46, 2.7, 38.81], [3.46, 5.48, 38.81], [3.46, 4.09, 36.83], [3.46, 1.31, 36.83], [1.5, 5.48, 36.83], [1.5, 2.7, 36.83], [1.5, 1.31, 34.85], [1.5, 4.09, 34.85], [3.46, 2.7, 34.85], [3.46, 5.48, 34.85], [3.46, 4.09, 32.87], [3.46, 1.31, 32.87], [1.5, 5.48, 32.87], [1.5, 2.7, 32.87], [1.5, 1.31, 30.89], [1.5, 4.09, 30.89], [3.46, 2.7, 30.89], [3.46, 5.48, 30.89]], "relaxed_positions_A": [[1.96, 4.55, 7.95], [0.0, 0.17, 7.21], [0.01, 1.43, 9.33], [1.96, 2.78, 9.48], [1.96, 4.15, 11.43], [0.0, 0.04, 11.37], [0.0, 1.44, 13.36], [1.96, 2.78, 13.36], [1.96, 4.12, 15.31], [0.0, 0.0, 15.31], [0.0, 1.44, 17.27], [1.96, 2.78, 17.27], [1.96, 4.12, 19.23], [0.0, 0.0, 19.23], [0.0, 1.44, 21.18], [1.96, 2.78, 21.18], [1.96, 4.12, 23.14], [0.0, 0.0, 23.14], [3.9, 1.45, 25.09], [1.95, 2.79, 25.1], [1.95, 4.11, 27.07], [3.9, 5.56, 27.03], [-0.02, 1.36, 28.99], [1.93, 3.08, 29.19], [3.88, 4.34, 40.85], [3.88, 1.56, 40.85], [1.92, 5.73, 40.85], [1.92, 2.95, 40.85], [1.92, 1.56, 38.87], [1.92, 4.34, 38.87], [3.88, 2.95, 38.87], [3.88, 5.73, 38.87], [3.88, 4.34, 36.89], [3.88, 1.56, 36.89], [1.92, 5.73, 36.89], [1.92, 2.95, 36.89], [1.92, 1.56, 34.91], [1.92, 4.34, 34.91], [3.88, 2.94, 34.93], [3.88, 5.73, 34.92], [3.88, 4.3, 32.97], [3.88, 1.58, 32.91], [1.93, 5.75, 32.93], [1.93, 2.94, 32.92], [1.93, 1.5, 30.83], [1.93, 4.35, 30.98], [3.88, 3.01, 30.86], [3.88, 5.65, 31.12]], "largest_force_eV_per_A": 0.074}, "run_times": ["structure search with the learned potential PET-MAD and D3 (48 atoms): 99 s on 16 vCPUs (AMD EPYC).", "r²SCAN+rVV10 potentials and edges of a bulk crystal in our DFT code (4 atoms): 7 s on 16 vCPUs (Intel Xeon).", "HSE06 band edges of a bulk crystal in our DFT code (4 atoms): 6 s on 16 vCPUs (AMD EPYC).", "r²SCAN+rVV10 relaxation of a slab in our DFT code, 5 runs (24 to 48 atoms): 49 to 1,283 s each on 16 vCPUs (Intel Xeon).", "r²SCAN+rVV10 single point of a slab in our DFT code, 5 runs (24 to 48 atoms): 41 to 583 s each on 16 vCPUs (Intel Xeon)."]}